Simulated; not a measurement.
{"formula": "Ca3Au7Sn3", "space_group": "P6_3/m", "property": "Bader charges", "method": {"name": "r²SCAN, with Bader's analysis of the density", "program": "our DFT code", "known_error": "In our tests on over 100 crystals, our DFT code's and VASP's mean charges of an element differed by 0.01 e in the median, and by about 0.3 e at most, in perchlorates, where our DFT code's match a calculation with all the electrons."}, "notes": ["Sites are numbered by element in the order of the structure's list, and are given only where an element's atoms differ by 0.05 e or more.", "A Bader charge is not an oxidation state: in a salt it's usually smaller, and in an alloy it also counts how the atoms share the space.", "Our own script averages the atoms' charges, and gives any maximum of the density on a bond between two like atoms of a non-metal or metalloid to those atoms.", "Electrons between the atoms, as in an electride, count as an atom's unless the density has a maximum there.", "The values leave out spin–orbit coupling."], "structure": {"cell": {"a": 8.181, "c": 9.775}, "sites": [["Ca", "6h", 0.3273, 0.0246, 0.25], ["Au", "2c", "1/3", "2/3", 0.25], ["Au", "12i", 0.014, 0.6693, 0.0957], ["Sn", "2b", 0, 0, 0], ["Sn", "4f", "1/3", "2/3", 0.5325]], "relaxed_in": "r²SCAN", "starting_structure": "a guess, made by putting other elements into another crystal's structure, and relaxing or resizing it with learned potentials"}, "values": {"mean_charges_e": {"Ca": 1.44, "Au": -0.77, "Sn": 0.34}, "charges_of_unlike_sites_e": {"Au1": -0.7, "Au2": -0.78, "Sn1": 0.18, "Sn2": 0.42}, "mean_basin_volumes_Å3": {"Ca": 13.3, "Au": 24.8, "Sn": 23.2}}, "ground_state": {"method": "r²SCAN", "program": "our DFT code", "energy_above_hull_meV_per_atom": 15, "magnetic_order": "none"}, "run_times": {"this_property": ["Our DFT code, r²SCAN single point with Bader charges (26 atoms, 180 k-points): 33 s on 16 vCPUs (Intel Xeon)."]}}